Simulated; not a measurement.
{"material": "Fd-3m Ge(100) on I4mm Pb₂ZrTiO₆(110) [perovskite (100)]", "family": "junctions of semiconductors and insulators", "design": {"substrate": "Pb2ZrTiO6", "film": "Ge", "fit": 1}, "method": "One abrupt interface between two stoichiometric slabs in vacuum, at 0 K, with the film strained to the substrate. Indices are on the axes of each space group's standard setting. Each crystal was relaxed beforehand in r²SCAN+rVV10 in VASP. The learned potential PET-MAD ranked its faces and endings, and with D3 chose the arrangement, and but for magnetic metals and some other magnets set the film's thinning and inner displacements and each slab's far face, which DFT holds as they are. r²SCAN+rVV10 in our DFT code (PAW, 480 eV, dipole correction) relaxed up to 6 Å on each side of the interface, and the same atoms of each slab alone, for up to three pairs of endings. The values are those of the pair with the highest work of separation less the cost of its two cuts, which is the potential's less what the bare slabs gain in DFT. Band edges are those of the unstrained bulk crystals in HSE06, plus any spin–orbit shift, lined up by the atoms' potentials in each slab's middle, and followed to the interface along any field there. The spin–orbit shifts of Pb₂ZrTiO₆ are HSE06's own, on that build. They're how far the whole zone's edges move, against the mean potential, when the coupling is turned on. The spin–orbit shifts of Ge are from r²SCAN in VASP. A bare slab's levels follow its field only until a band edge reaches the Fermi level, but the dipole follows it all the way, as the joined cell's levels do.", "check_against_measurements": {"summary": "The valence offsets were compared with published measurements on 103 pairs, whatever face was measured, and the conduction offsets on 40, many of them derived from measured gaps. They were 0.91 and 0.93 eV off (root mean square). Half of the valence offsets were within 0.38 eV, but 19 missed by over 1 eV, and the worst by 3.9 eV. Sorted afterwards, those with a face that is said to be made neutral by a partly filled plane, or with a warning of a field, did no better than predicting no change, and those with a gap of over 6 eV were about 1.2 eV off. The work and the dipole are unchecked. About a fifth of the library was added after this comparison: most of its magnets, ordered alloys and semimetals, every crystal of over 24 atoms, and those with Pr, Nd or a noble gas.", "properties": {"valence offset": {"bar": "missed, with a mean error in a change of 0.92 eV, against a bar of 0.35 and 1.76 for predicting no change", "least_change_taken_as_resolved": "0.95 eV"}, "conduction offset": {"bar": "missed, with a mean error in a change of 0.70 eV, against a bar of 0.35 and 1.42 for predicting no change", "least_change_taken_as_resolved": "0.95 eV"}}}, "known_limit": "Our DFT code often warns that a k-mesh, which is shifted off Γ, lacks the crystal's symmetry. For 107 bulk crystals with that warning, the HSE06 gaps were within 0.1 eV of VASP's. Its effect on the slabs is untested.", "warnings": ["Pb₂ZrTiO₆ is a small ordered cell, which stands for a crystal whose mixed atoms are usually disordered. Its gap and band edges may differ from a random one's by a few tenths of an eV.", "Nothing tests how far the two crystals would react in time, or whether this interface could be grown. Other faces, endings or oxygen contents can give very different values."], "caution": "Some of these results are doubtful; see the notes after them.", "substrate": {"formula": "Pb2ZrTiO6", "space_group": "I4mm", "lattice_lengths_A": [5.683, 5.683, 8.287], "face": "(110)", "cells_in_the_ending": 1, "outer_planes_before_relaxing": "ZrTiO₄, Pb₂O₂ at 2.0 Å", "on_the_relaxed_bare_face": "each element's outermost atom lies at a depth of 0.0 Å for O, 0.1 Å for Zr, 0.2 Å for Ti and 1.7 Å for Pb", "hse06_gap_eV": 3.11, "r2scan_rvv10_gap_without_spin_orbit_coupling_eV": 2.58, "spin_orbit_coupling_included": true, "bare_ionisation_energy_eV": 5.81, "bare_electron_affinity_eV": 2.7}, "film": {"formula": "Ge", "space_group": "Fd-3m", "lattice_lengths_A": [5.658, 5.658, 5.658], "face": "(100)", "cells_in_the_ending": 1, "outer_planes_before_relaxing": "Ge, Ge at 1.4 Å, Ge at 2.8 Å", "note": "The lattice lengths are the unstrained crystal's, and the bare levels the strained film's.", "hse06_gap_eV": 0.67, "r2scan_rvv10_gap_without_spin_orbit_coupling_eV": 0.44, "spin_orbit_coupling_included": true, "bare_ionisation_energy_eV": 4.57, "bare_electron_affinity_eV": 3.9}, "fit": "2 cells of Ge(100) on 1 of Pb₂ZrTiO₆(110), with [010] along [1-11], in 33.3 Å² and 86 atoms; the film is strained by +3.6% and +0.4% in the plane and −1.8% along its normal", "values": {"valence_offset_eV": 2.94, "conduction_offset_eV": 0.5, "work_of_separation_J_per_m2": 0.9, "shortest_distance_across_A": 1.92, "interface_dipole_eV": 1.65, "alignment": "staggered (type II), with the lower conduction edge in Pb₂ZrTiO₆ and the higher valence edge in Ge"}, "standard_errors": {}, "definitions": {"valence_offset_eV": "The film's valence edge less the substrate's.", "conduction_offset_eV": "The film's conduction edge less the substrate's.", "work_of_separation_J_per_m2": "The energy to part the interface into two relaxed slabs, with the film still strained.", "shortest_distance_across_A": "The shortest distance between an atom of the substrate and one of the film.", "interface_dipole_eV": "How far joining raises the film's levels against the substrate's, from where a common vacuum level puts them."}, "search": ["the learned potential PET-MAD, with D3's dispersion, relaxed 32 placings of 2 pairs of endings, and has a work of separation of 0.91 J/m² for this one", "Pb₂ZrTiO₆ ends, before relaxing and in one cell of its face, in ZrTiO₄, Pb₂O₂ at 2.0 Å", "Ge ends, before relaxing and in one cell of its face, in Ge, Ge at 1.4 Å, Ge at 2.8 Å", "Pb₂ZrTiO₆'s indices are on its ordered cell's axes, and its (110) is the (100) face of its parent perovskite", "the far face of Ge, away from the interface, is capped with hydrogen, which the count of atoms includes"], "other_endings": ["in the same DFT with Pb₂ZrTiO₆ ending in Pb₂O₂, ZrTiO₄ at 2.1 Å, which ranks 0.38 J/m² behind: valence offset +3.00 eV, conduction offset +0.56 eV, dipole +1.93 eV and work of separation 0.52 J/m², with a bare ionisation energy of 5.60 eV for Pb₂ZrTiO₆ and Ge–O nearest across (its joined cell's furthest atom, of Ge, moved 0.65 Å; less sure, for a field in a slab and next to no gap in the joined cell)"], "bonding": "shortest distance across 1.92 Å (Ge–O, the film's atom first); contacts within 1.17 times their covalent radii and 0.7 Å of both atoms' shortest: Ge–O 3.0 per nm² at 1.92 Å, Ge–Zr 3.0 per nm² at 2.70 Å", "structure": {"cell_A": [[5.772, 0.0, 0.0], [-0.177, 5.769, 0.0], [0.0, 0.0, 56.0]], "symbols": "O Pb Pb O Zr Ti O O O O O Pb Pb O Zr Ti O O O O O Pb Pb O Zr Ti O O O O O Pb Pb O Zr Ti O O O O O Pb Pb O Zr Ti O O O O Ge Ge Ge Ge Ge Ge Ge Ge Ge Ge Ge Ge Ge Ge Ge Ge H H Ge Ge Ge Ge Ge Ge Ge Ge Ge Ge Ge Ge Ge Ge Ge Ge H H", "substrate_atoms": 50, "positions_from_the_learned_potential_A": [[4.8, 1.56, 6.86], [4.1, 3.86, 6.96], [1.29, 1.42, 6.89], [1.71, 3.7, 6.99], [4.5, 1.13, 8.85], [1.47, 4.09, 8.81], [3.43, 2.86, 8.91], [-0.03, 5.16, 8.75], [2.82, 5.53, 8.78], [0.63, 2.26, 8.95], [1.75, 3.92, 10.82], [1.43, 1.33, 10.97], [4.19, 4.09, 10.91], [4.72, 1.11, 10.94], [1.51, 4.14, 12.9], [4.49, 1.24, 12.9], [0.11, 5.5, 12.9], [3.18, 2.52, 12.9], [0.28, 2.45, 12.9], [3.16, 5.42, 12.9], [4.69, 1.05, 14.85], [4.25, 4.28, 14.91], [1.45, 1.39, 14.91], [1.72, 3.93, 14.97], [4.48, 1.25, 16.92], [1.52, 4.12, 16.92], [3.08, 2.61, 16.92], [0.2, 5.4, 16.92], [3.07, 5.33, 16.92], [0.36, 2.53, 16.92], [1.72, 3.93, 18.87], [1.45, 1.39, 18.93], [4.25, 4.28, 18.93], [4.69, 1.05, 18.99], [1.54, 4.09, 20.91], [4.43, 1.24, 20.93], [0.11, 5.47, 21.04], [3.15, 2.51, 20.92], [0.22, 2.48, 21.04], [3.16, 5.41, 20.82], [4.48, 0.95, 22.92], [4.41, 4.27, 22.85], [1.33, 1.2, 23.04], [1.89, 4.23, 23.0], [4.35, 1.31, 24.96], [1.45, 4.07, 24.75], [2.93, 2.63, 24.96], [0.18, 5.42, 24.77], [2.9, 5.38, 25.59], [0.2, 2.68, 24.61], [4.15, 0.59, 48.18], [2.64, 2.01, 46.85], [1.25, 0.57, 45.44], [2.56, 4.9, 44.07], [4.14, 0.57, 42.65], [5.44, 4.9, 41.29], [4.05, 3.45, 39.87], [2.56, 4.9, 38.51], [4.14, 0.57, 37.1], [2.65, 2.01, 35.73], [1.25, 0.57, 34.32], [2.56, 4.9, 32.95], [4.14, 0.58, 31.49], [2.6, 2.08, 30.15], [1.27, 0.56, 28.73], [3.14, 5.49, 27.48], [3.15, 5.51, 49.14], [4.99, 1.45, 49.1], [1.17, 3.47, 48.18], [5.44, 4.9, 46.85], [4.04, 3.45, 45.44], [5.53, 2.01, 44.07], [1.16, 3.45, 42.65], [2.65, 2.01, 41.29], [1.25, 0.57, 39.87], [5.53, 2.01, 38.51], [1.16, 3.45, 37.1], [5.44, 4.9, 35.73], [4.05, 3.45, 34.32], [5.53, 2.01, 32.95], [1.15, 3.45, 31.58], [5.51, 4.84, 30.16], [4.06, 3.46, 28.72], [5.16, 1.59, 27.54], [0.36, 2.63, 49.14], [2.01, 4.34, 49.1]], "relaxed_positions_A": [[4.8, 1.56, 6.86], [4.1, 3.86, 6.96], [1.29, 1.42, 6.89], [1.71, 3.7, 6.99], [4.5, 1.13, 8.85], [1.47, 4.09, 8.81], [3.43, 2.86, 8.91], [-0.03, 5.16, 8.75], [2.82, 5.53, 8.78], [0.63, 2.26, 8.95], [1.75, 3.92, 10.82], [1.43, 1.33, 10.97], [4.19, 4.09, 10.91], [4.72, 1.11, 10.94], [1.51, 4.14, 12.9], [4.49, 1.24, 12.9], [0.11, 5.5, 12.9], [3.18, 2.52, 12.9], [0.28, 2.45, 12.9], [3.16, 5.42, 12.9], [4.69, 1.05, 14.85], [4.25, 4.28, 14.91], [1.45, 1.39, 14.91], [1.72, 3.93, 14.97], [4.48, 1.25, 16.92], [1.52, 4.12, 16.92], [3.08, 2.61, 16.92], [0.2, 5.4, 16.92], [3.07, 5.33, 16.92], [0.36, 2.53, 16.92], [1.72, 3.93, 18.87], [1.45, 1.39, 18.93], [4.25, 4.28, 18.93], [4.69, 1.05, 18.99], [1.53, 4.1, 20.91], [4.43, 1.23, 20.94], [0.08, 5.45, 21.02], [3.16, 2.53, 20.91], [0.23, 2.47, 21.03], [3.12, 5.44, 20.78], [4.47, 0.95, 22.9], [4.42, 4.22, 22.92], [1.35, 1.2, 23.04], [1.89, 4.27, 23.0], [4.34, 1.29, 24.95], [1.44, 4.07, 24.75], [2.91, 2.61, 24.91], [0.14, 5.41, 24.72], [2.87, 5.36, 25.57], [0.17, 2.69, 24.54], [4.13, 0.53, 48.14], [2.63, 1.96, 46.81], [1.23, 0.51, 45.41], [2.54, 4.84, 44.03], [4.12, 0.51, 42.62], [5.43, 4.84, 41.25], [4.03, 3.4, 39.84], [2.54, 4.84, 38.48], [4.12, 0.51, 37.06], [2.63, 1.95, 35.7], [1.23, 0.51, 34.29], [2.54, 4.84, 32.92], [4.13, 0.52, 31.46], [2.59, 2.02, 30.13], [1.26, 0.51, 28.71], [3.15, 5.44, 27.47], [3.14, 5.45, 49.11], [4.97, 1.39, 49.07], [1.16, 3.41, 48.14], [5.43, 4.84, 46.81], [4.03, 3.4, 45.41], [5.52, 1.96, 44.03], [1.14, 3.4, 42.62], [2.63, 1.95, 41.25], [1.23, 0.51, 39.84], [5.52, 1.95, 38.48], [1.14, 3.4, 37.06], [5.43, 4.84, 35.7], [4.03, 3.4, 34.29], [5.52, 1.95, 32.92], [1.14, 3.39, 31.56], [5.49, 4.79, 30.14], [4.07, 3.39, 28.69], [5.18, 1.54, 27.5], [0.34, 2.57, 49.11], [2.0, 4.28, 49.07]], "largest_force_eV_per_A": 0.053}, "notes_on_the_results": {"warnings": ["The comparison with measurements had no search of the whole zone, and took every spin–orbit shift from r²SCAN, so it doesn't test how the edges of Pb₂ZrTiO₆ are found here."]}, "run_times": ["structure search with the learned potential PET-MAD and D3 (86 atoms): 208 s on 16 vCPUs (AMD EPYC).", "r²SCAN+rVV10 potentials and edges of a bulk crystal in our DFT code, 2 runs (2 to 10 atoms): 3 to 7 s each on 16 vCPUs (AMD EPYC).", "HSE06 band edges of a bulk crystal in our DFT code, 2 runs (2 to 10 atoms): 4 to 39 s each on 16 vCPUs (AMD EPYC, Intel Xeon).", "r²SCAN+rVV10 relaxation of a slab in our DFT code, 5 runs (36 to 86 atoms): 40 to 451 s each on 16 vCPUs (AMD EPYC).", "r²SCAN+rVV10 single point of a slab in our DFT code, 5 runs (36 to 86 atoms): 22 to 85 s each on 16 vCPUs (AMD EPYC, Intel Xeon).", "HSE06 band edges of Pb₂ZrTiO₆, at listed points and over the zone, in our DFT code (10 atoms): 21 s on 16 vCPUs (AMD EPYC).", "HSE06 band edges of Pb₂ZrTiO₆ over the zone, without and with spin–orbit coupling, each started from r²SCAN, in our DFT code (10 atoms): 351 s on 16 vCPUs (Intel Xeon).", "HSE06 band edges of Ge, at listed points and over the zone, in our DFT code (2 atoms): 8 s on 16 vCPUs (AMD EPYC)."]}